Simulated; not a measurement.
{"formula": "Ge(BF4)2", "space_group": "C2", "property": "infrared spectrum", "method": {"name": "r²SCAN+rVV10, from the harmonic vibrations at Γ and the Born charges, with the response to a field in r²SCAN", "program": "dft", "known_error": "In our tests of r²SCAN on 200 measured infrared and Raman lines of 41 crystals, half of the frequencies were within 1.6% and nine in ten within 7%, soft ones worst, but no intensity was compared with a measurement."}, "notes": ["By symmetry, the optical modes are 15A + 15B, seen in both Raman and infrared spectra.", "Only a few kinds of bond are examined in naming a mode's motion, so it may also stretch others.", "The lines are at their harmonic, transverse frequencies. Stability away from Γ wasn't calculated. Intensities are areas, averaged over directions and for a mole of the formula as it's written. A relative one has the largest as 100. Brackets give the direction of the field that is absorbed. Only the main shares of the kinetic energy are given.", "The remaining notes are on the crystal's structure and ground state.", "The gap of a halide in r²SCAN+rVV10 is typically 25 to 35% too narrow, by our tests."], "caution": "Some of these results are doubtful; see the notes after them.", "structure": {"cell": {"a": 9.132, "b": 5.015, "c": 6.019, "beta": 112.21}, "sites": [["Ge", "2a", 0, 0, 0], ["B", "4c", 0.1973, 0.8234, 0.6903], ["F", "4c", 0.1269, 0.3123, 0.1818], ["F", "4c", 0.1367, 0.603, 0.7552], ["F", "4c", 0.1498, 0.0577, 0.7763], ["F", "4c", 0.1666, 0.8443, 0.4509]], "relaxed_in": "r²SCAN+rVV10", "starting_structure": "a guess, made by putting other elements into another crystal's structure, and relaxing or resizing it with learned potentials"}, "values": {"infrared_active_lines": 30, "strongest_line_cm-1": 1216, "its_intensity_km_per_mol": 930, "total_intensity_km_per_mol": 5725, "highest_polar_longitudinal_frequency_cm-1": 1306, "lines": [{"frequency_cm-1": 75, "symmetry": "A (∥ b)", "relative_intensity": 2, "raman_active": true, "kinetic_energy": "F 81%, Ge 18%", "motion": "turns BF₄ groups"}, {"frequency_cm-1": 83, "symmetry": "B (⊥ b)", "relative_intensity": 18, "raman_active": true, "kinetic_energy": "F 57%, Ge 42%"}, {"frequency_cm-1": 91, "symmetry": "B (⊥ b)", "relative_intensity": 12, "raman_active": true, "kinetic_energy": "F 52%, Ge 41%"}, {"frequency_cm-1": 105, "symmetry": "B (⊥ b)", "relative_intensity": 10, "raman_active": true, "kinetic_energy": "F 84%", "motion": "turns BF₄ groups"}, {"frequency_cm-1": 113, "symmetry": "A (∥ b)", "relative_intensity": 0, "raman_active": true, "kinetic_energy": "F 98%", "motion": "turns BF₄ groups"}, {"frequency_cm-1": 131, "symmetry": "A (∥ b)", "relative_intensity": 0, "raman_active": true, "kinetic_energy": "F 90%"}, {"frequency_cm-1": 135, "symmetry": "B (⊥ b)", "relative_intensity": 9, "raman_active": true, "kinetic_energy": "F 85%", "motion": "turns BF₄ groups"}, {"frequency_cm-1": 144, "symmetry": "B (⊥ b)", "relative_intensity": 4, "raman_active": true, "kinetic_energy": "F 92%"}, {"frequency_cm-1": 166, "symmetry": "A (∥ b)", "relative_intensity": 0, "raman_active": true, "kinetic_energy": "F 91%"}, {"frequency_cm-1": 175, "symmetry": "A (∥ b)", "relative_intensity": 0, "raman_active": true, "kinetic_energy": "F 81%", "motion": "shifts BF₄ groups"}, {"frequency_cm-1": 199, "symmetry": "B (⊥ b)", "relative_intensity": 26, "raman_active": true, "kinetic_energy": "F 73%, Ge 25%"}, {"frequency_cm-1": 221, "symmetry": "A (∥ b)", "relative_intensity": 11, "raman_active": true, "kinetic_energy": "F 66%, Ge 31%"}, {"frequency_cm-1": 341, "symmetry": "B (⊥ b)", "relative_intensity": 2, "raman_active": true, "kinetic_energy": "F 100%", "motion": "bends BF₄ groups"}, {"frequency_cm-1": 346, "symmetry": "A (∥ b)", "relative_intensity": 0, "raman_active": true, "kinetic_energy": "F 98%", "motion": "bends BF₄ groups"}, {"frequency_cm-1": 369, "symmetry": "B (⊥ b)", "relative_intensity": 12, "raman_active": true, "kinetic_energy": "F 99%", "motion": "bends BF₄ groups"}, {"frequency_cm-1": 374, "symmetry": "A (∥ b)", "relative_intensity": 5, "raman_active": true, "kinetic_energy": "F 98%", "motion": "bends BF₄ groups"}, {"frequency_cm-1": 488, "symmetry": "B (⊥ b)", "relative_intensity": 8, "raman_active": true, "kinetic_energy": "F 98%", "motion": "bends BF₄ groups"}, {"frequency_cm-1": 498, "symmetry": "A (∥ b)", "relative_intensity": 5, "raman_active": true, "kinetic_energy": "F 92%", "motion": "bends BF₄ groups"}, {"frequency_cm-1": 509, "symmetry": "B (⊥ b)", "relative_intensity": 0, "raman_active": true, "kinetic_energy": "F 93%", "motion": "bends BF₄ groups"}, {"frequency_cm-1": 518, "symmetry": "B (⊥ b)", "relative_intensity": 10, "raman_active": true, "kinetic_energy": "F 91%", "motion": "bends BF₄ groups"}, {"frequency_cm-1": 522, "symmetry": "A (∥ b)", "relative_intensity": 0, "raman_active": true, "kinetic_energy": "F 94%", "motion": "bends BF₄ groups"}, {"frequency_cm-1": 540, "symmetry": "A (∥ b)", "relative_intensity": 7, "raman_active": true, "kinetic_energy": "F 95%", "motion": "bends BF₄ groups"}, {"frequency_cm-1": 685, "symmetry": "B (⊥ b)", "relative_intensity": 72, "raman_active": true, "kinetic_energy": "F 56%, B 43%", "motion": "stretches B–F"}, {"frequency_cm-1": 724, "symmetry": "A (∥ b)", "relative_intensity": 2, "raman_active": true, "kinetic_energy": "F 68%, B 32%", "motion": "stretches B–F"}, {"frequency_cm-1": 846, "symmetry": "B (⊥ b)", "relative_intensity": 93, "raman_active": true, "kinetic_energy": "B 51%, F 48%", "motion": "stretches B–F antisymmetrically"}, {"frequency_cm-1": 854, "symmetry": "A (∥ b)", "relative_intensity": 23, "raman_active": true, "kinetic_energy": "B 59%, F 40%", "motion": "stretches B–F antisymmetrically"}, {"frequency_cm-1": 1055, "symmetry": "B (⊥ b)", "relative_intensity": 93, "raman_active": true, "kinetic_energy": "B 74%, F 26%", "motion": "stretches B–F antisymmetrically"}, {"frequency_cm-1": 1067, "symmetry": "A (∥ b)", "relative_intensity": 59, "raman_active": true, "kinetic_energy": "B 75%, F 25%", "motion": "stretches B–F antisymmetrically"}, {"frequency_cm-1": 1216, "symmetry": "B (⊥ b)", "relative_intensity": 100, "raman_active": true, "kinetic_energy": "B 77%, F 23%", "motion": "stretches B–F antisymmetrically"}, {"frequency_cm-1": 1220, "symmetry": "A (∥ b)", "relative_intensity": 32, "raman_active": true, "kinetic_energy": "B 78%, F 22%", "motion": "stretches B–F antisymmetrically"}]}, "ground_state": {"method": "r²SCAN+rVV10", "program": "dft", "energy_above_hull_meV_per_atom": 1, "magnetic_order": "none"}, "notes_on_the_results": {"notes": ["The second strongest line, at 1055 cm⁻¹, is 93% as strong as the strongest, so a small error could make them change places.", "The Born charges, as means over directions and each element's atoms, are 2.93 for Ge, 2.56 for B and −1.01 for F. A line's dipole needn't follow from the mean Born charges, since their principal values run from 1.95 to 2.92 for B and from −2.29 to −0.44 for F."]}, "run_times": {"this_property": ["r²SCAN+rVV10 finite-difference Γ-point phonons with their ground state (11 atoms, 72 k-points): 78 s on 16 vCPUs (Intel Xeon).", "r²SCAN DFPT permittivity and Born charges with their ground state (11 atoms, 72 k-points, further k-points of its own for the field's response): 10 s on 16 vCPUs (AMD EPYC).", "Together these used 23 vCPU-minutes."]}}